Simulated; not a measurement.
{"material": "I4/mmm BaO₂(110) on P3₁21 BeF₂(10-10)", "family": "junctions of semiconductors and insulators", "design": {"substrate": "BeF2", "film": "BaO2", "fit": 1}, "method": "One abrupt interface between two stoichiometric slabs in vacuum, at 0 K, with the film strained to the substrate. Indices are on the axes of each space group's standard setting. Each crystal was relaxed beforehand in r²SCAN+rVV10 in VASP. The learned potential PET-MAD ranked its faces and endings, and with D3 chose the arrangement, and but for magnetic metals and some other magnets set the film's thinning and inner displacements and each slab's far face, which DFT holds as they are. r²SCAN+rVV10 in our DFT code (PAW, 480 eV, dipole correction) relaxed up to 6 Å on each side of the interface, and the same atoms of each slab alone, for up to three pairs of endings. The values are those of the pair whose joined cell has the lowest energy in that DFT, once their unlike far faces are allowed for. The joined cells have the same atoms, and what one far face costs more than another is taken from single points of the same method, on slabs as wide as one repeat of the ending, which have those far faces, as the potential relaxed them, under the same top. Band edges are those of the unstrained bulk crystals in HSE06, plus any spin–orbit shift, lined up by the atoms' potentials in each slab's middle, and followed to the interface along any field there. The spin–orbit shifts of BaO₂ are from r²SCAN in VASP.", "check_against_measurements": {"summary": "The valence offsets were compared with published measurements on 103 pairs, whatever face was measured, and the conduction offsets on 40, many of them derived from measured gaps. They were 0.91 and 0.93 eV off (root mean square). Half of the valence offsets were within 0.38 eV, but 19 missed by over 1 eV, and the worst by 3.9 eV. Sorted afterwards, those with a face that is said to be made neutral by a partly filled plane, or with a warning of a field, did no better than predicting no change, and those with a gap of over 6 eV were about 1.2 eV off. The work and the dipole are unchecked. About a fifth of the library was added after this comparison: most of its magnets, ordered alloys and semimetals, every crystal of over 24 atoms, and those with Pr, Nd or a noble gas.", "properties": {"valence offset": {"bar": "missed, with a mean error in a change of 0.92 eV, against a bar of 0.35 and 1.76 for predicting no change", "least_change_taken_as_resolved": "0.95 eV"}, "conduction offset": {"bar": "missed, with a mean error in a change of 0.70 eV, against a bar of 0.35 and 1.42 for predicting no change", "least_change_taken_as_resolved": "0.95 eV"}}}, "known_limit": "Our DFT code often warns that a k-mesh, which is shifted off Γ, lacks the crystal's symmetry. For 107 bulk crystals with that warning, the HSE06 gaps were within 0.1 eV of VASP's. Its effect on the slabs is untested.", "warnings": ["Nothing tests how far the two crystals would react in time, or whether this interface could be grown. Other faces, endings or oxygen contents can give very different values."], "caution": "Some of these results are doubtful; see the notes after them.", "substrate": {"formula": "BeF2", "space_group": "P3_121", "lattice_lengths_A": [4.613, 4.613, 5.093], "face": "(10-10)", "cells_in_the_ending": 1, "outer_planes_before_relaxing": "F, Be at 0.5 Å, F at 1.0 Å, F at 1.6 Å", "on_the_relaxed_bare_face": "each element's outermost atom lies at a depth of 0.0 Å for F and 0.9 Å for Be", "hse06_gap_eV": 11.07, "r2scan_rvv10_gap_without_spin_orbit_coupling_eV": 9.47, "spin_orbit_coupling_included": false, "bare_ionisation_energy_eV": null, "bare_electron_affinity_eV": null}, "film": {"formula": "BaO2", "space_group": "I4/mmm", "lattice_lengths_A": [3.79, 3.79, 6.813], "face": "(110)", "cells_in_the_ending": 1, "outer_planes_before_relaxing": "BaO₂, BaO₂ at 2.7 Å", "on_the_relaxed_bare_face": "each element's outermost atom lies at a depth of 0.0 Å for Ba and 0.0 Å for O", "note": "The lattice lengths are the unstrained crystal's, and the bare levels the strained film's.", "hse06_gap_eV": 3.86, "r2scan_rvv10_gap_without_spin_orbit_coupling_eV": 2.68, "spin_orbit_coupling_included": true, "bare_ionisation_energy_eV": 4.33, "bare_electron_affinity_eV": 0.48}, "fit": "4 cells of BaO₂(110) on 3 of BeF₂(10-10), with [1-10] along [0001], in 70.5 Å² and 219 atoms; the film is strained by +1.6% and −5.0% in the plane and +1.8% along its normal", "values": {"valence_offset_eV": 6.24, "conduction_offset_eV": -0.97, "work_of_separation_J_per_m2": 0.73, "shortest_distance_across_A": 1.58, "interface_dipole_eV": null, "alignment": "straddling (type I), with the lower conduction edge in BaO₂ and the higher valence edge in BaO₂"}, "standard_errors": {}, "definitions": {"valence_offset_eV": "The film's valence edge less the substrate's.", "conduction_offset_eV": "The film's conduction edge less the substrate's.", "work_of_separation_J_per_m2": "The energy to part the interface into two relaxed slabs, with the film still strained.", "shortest_distance_across_A": "The shortest distance between an atom of the substrate and one of the film.", "interface_dipole_eV": "How far joining raises the film's levels against the substrate's, from where a common vacuum level puts them."}, "search": ["the learned potential PET-MAD, with D3's dispersion, relaxed 32 placings of 2 pairs of endings, and has a work of separation of 0.86 J/m² for this one", "BeF₂ ends, before relaxing and in one cell of its face, in F, Be at 0.5 Å, F at 1.0 Å, F at 1.6 Å", "BaO₂ ends, before relaxing and in one cell of its face, in BaO₂, BaO₂ at 2.7 Å"], "other_endings": null, "bonding": "shortest distance across 1.58 Å (O–Be, the film's atom first); contacts within 1.17 times their covalent radii and 0.7 Å of both atoms' shortest: O–Be 1.4 per nm² at 1.58 Å, Ba–F 9.9 per nm² at 2.91–3.15 Å, Ba–Be 2.8 per nm² at 3.52–3.62 Å", "structure": {"cell_A": [[0.0, 5.093, 0.0], [-13.838, 0.0, 0.0], [0.0, 0.0, 50.4]], "symbols": "F F Be Be F F F Be F F F Be Be F F F Be F F F Be Be F F F Be F F F Be Be F F F Be F F F Be Be F F F Be F F F Be Be F F F Be F F F Be Be F F F Be F F F Be Be F F F Be F F F Be Be F F F Be F F F Be Be F F F Be F F F Be Be F F F Be F F F Be Be F F F Be F F F Be Be F F F Be F F F Be Be F F F Be F F F Be Be F F F Be F Ba O O Ba O O Ba O O Ba O O Ba O O Ba O O Ba O O Ba O O Ba O O Ba O O Ba O O Ba O O Ba O O Ba O O Ba O O Ba O O Ba O O Ba O O Ba O O Ba O O Ba O O Ba O O Ba O O Ba O O Ba O O Ba O O Ba O O Ba O O", "substrate_atoms": 135, "positions_from_the_learned_potential_A": [[-8.08, 1.49, 6.56], [-6.98, 4.19, 6.72], [-5.82, 3.61, 7.41], [-7.96, 0.25, 7.29], [-4.67, 4.52, 7.54], [-5.81, 2.39, 8.25], [-7.4, 0.47, 8.77], [-6.71, 1.71, 9.34], [-7.67, 2.82, 9.83], [-5.82, 1.2, 10.51], [-4.99, 3.95, 10.96], [-8.18, 3.39, 11.17], [-5.87, 0.02, 11.51], [-7.3, 4.56, 11.71], [-8.14, 2.23, 12.2], [-5.31, 0.53, 12.86], [-9.03, 1.7, 13.34], [-5.31, 2.86, 13.83], [-8.14, 1.17, 14.49], [-7.3, 3.93, 14.98], [-5.86, 3.4, 15.17], [-8.17, 0.0, 15.51], [-4.99, 4.56, 15.7], [-5.84, 2.23, 16.19], [-7.62, 0.53, 16.85], [-6.72, 1.7, 17.34], [-7.62, 2.86, 17.82], [-5.84, 1.17, 18.48], [-4.99, 3.93, 18.97], [-8.17, 3.4, 19.16], [-5.86, 0.0, 19.5], [-7.3, 4.56, 19.7], [-8.14, 2.23, 20.19], [-5.31, 0.52, 20.87], [-9.08, 1.73, 21.29], [-5.51, 2.91, 21.67], [-8.35, 1.25, 22.58], [-7.51, 3.98, 22.76], [-6.15, 3.35, 22.99], [-8.33, 5.08, 23.47], [-5.25, 4.43, 23.72], [-6.18, 2.16, 23.98], [-7.72, 0.36, 24.86], [-7.08, 1.78, 25.21], [-8.22, 2.75, 25.42], [-3.47, 1.49, 6.56], [-2.37, 4.19, 6.72], [-1.2, 3.61, 7.41], [-3.34, 0.25, 7.29], [-0.05, 4.52, 7.54], [-1.2, 2.39, 8.25], [-2.79, 0.47, 8.77], [-2.09, 1.71, 9.34], [-3.05, 2.82, 9.83], [-1.21, 1.2, 10.51], [-0.38, 3.95, 10.96], [-3.56, 3.39, 11.17], [-1.25, 0.02, 11.51], [-2.69, 4.56, 11.71], [-3.53, 2.23, 12.2], [-0.7, 0.53, 12.86], [-4.42, 1.7, 13.34], [-0.7, 2.86, 13.83], [-3.53, 1.17, 14.49], [-2.69, 3.93, 14.98], [-1.25, 3.4, 15.17], [-3.56, 0.0, 15.51], [-0.38, 4.56, 15.7], [-1.22, 2.23, 16.19], [-3.01, 0.53, 16.85], [-2.11, 1.7, 17.34], [-3.01, 2.86, 17.82], [-1.22, 1.17, 18.48], [-0.38, 3.93, 18.97], [-3.56, 3.4, 19.16], [-1.25, 0.0, 19.5], [-2.69, 4.56, 19.7], [-3.53, 2.23, 20.19], [-0.67, 0.52, 20.87], [-4.52, 1.77, 21.27], [-0.93, 2.94, 21.47], [-3.73, 1.45, 22.6], [-2.93, 4.01, 22.74], [-1.51, 3.42, 22.77], [-3.78, 4.23, 24.03], [-0.63, 4.49, 23.46], [-1.59, 2.14, 23.72], [-3.18, 0.38, 24.78], [-3.04, 1.68, 23.93], [-3.63, 2.86, 24.8], [-12.7, 1.49, 6.56], [-11.59, 4.19, 6.72], [-10.43, 3.61, 7.41], [-12.57, 0.25, 7.29], [-9.28, 4.52, 7.54], [-10.43, 2.39, 8.25], [-12.02, 0.47, 8.77], [-11.32, 1.71, 9.34], [-12.28, 2.82, 9.83], [-10.43, 1.2, 10.51], [-9.6, 3.95, 10.96], [-12.79, 3.39, 11.17], [-10.48, 0.02, 11.51], [-11.91, 4.56, 11.71], [-12.76, 2.23, 12.2], [-9.93, 0.53, 12.86], [-13.64, 1.7, 13.34], [-9.93, 2.86, 13.83], [-12.76, 1.17, 14.49], [-11.91, 3.93, 14.98], [-10.48, 3.4, 15.17], [-12.78, 0.0, 15.51], [-9.61, 4.56, 15.7], [-10.45, 2.23, 16.19], [-12.23, 0.53, 16.85], [-11.34, 1.7, 17.34], [-12.23, 2.86, 17.82], [-10.45, 1.17, 18.48], [-9.61, 3.93, 18.97], [-12.78, 3.4, 19.16], [-10.48, 0.0, 19.5], [-11.91, 4.56, 19.7], [-12.76, 2.23, 20.19], [-9.96, 0.54, 20.86], [-13.74, 1.78, 21.25], [-10.02, 2.92, 21.71], [-12.97, 1.59, 22.63], [-12.01, 4.1, 22.79], [-10.59, 3.44, 23.01], [-13.02, 4.34, 23.91], [-9.76, 4.52, 23.71], [-10.89, 2.2, 23.98], [-12.61, 0.46, 24.8], [-12.39, 1.8, 24.04], [-13.02, 3.03, 24.79], [-10.22, 1.73, 43.84], [-6.02, 1.73, 43.79], [-7.5, 1.73, 43.8], [-6.76, 1.73, 41.13], [-9.48, 1.73, 41.17], [-4.04, 1.73, 41.18], [-6.76, 4.28, 38.41], [-6.02, 1.72, 38.4], [-7.5, 1.74, 38.41], [-6.76, 1.73, 35.68], [-9.48, 1.72, 35.67], [-4.04, 1.74, 35.68], [-6.76, 4.28, 32.95], [-6.02, 1.72, 32.95], [-7.5, 1.74, 32.95], [-6.78, 1.71, 30.29], [-9.44, 1.75, 30.17], [-4.07, 1.72, 30.16], [-6.75, 4.21, 27.33], [-6.14, 1.67, 26.51], [-7.09, 1.65, 27.66], [-3.3, 1.73, 43.84], [-12.94, 1.73, 43.79], [-0.58, 1.73, 43.8], [-13.68, 1.73, 41.13], [-2.56, 1.73, 41.17], [-10.96, 1.73, 41.18], [-13.68, 4.28, 38.41], [-12.94, 1.72, 38.4], [-0.58, 1.74, 38.41], [-13.68, 1.73, 35.68], [-2.56, 1.72, 35.67], [-10.96, 1.74, 35.68], [-13.68, 4.28, 32.95], [-12.94, 1.72, 32.95], [-0.58, 1.74, 32.95], [-13.66, 1.73, 30.19], [-2.59, 1.72, 30.2], [-10.92, 1.74, 30.19], [-13.61, 4.28, 27.45], [-12.9, 1.74, 27.63], [-0.54, 1.73, 27.52], [-6.76, 4.27, 43.84], [-2.56, 4.27, 43.79], [-4.04, 4.27, 43.8], [-3.3, 4.27, 41.13], [-6.02, 4.28, 41.17], [-0.58, 4.28, 41.18], [-3.3, 1.73, 38.41], [-2.56, 4.26, 38.4], [-4.04, 4.29, 38.41], [-3.3, 4.28, 35.68], [-6.02, 4.26, 35.67], [-0.58, 4.29, 35.68], [-3.3, 1.73, 32.95], [-2.56, 4.26, 32.95], [-4.04, 4.29, 32.95], [-3.31, 4.26, 30.2], [-6.02, 4.26, 30.18], [-0.57, 4.28, 30.2], [-3.21, 1.71, 27.42], [-2.58, 4.25, 27.62], [-4.06, 4.26, 27.62], [-13.68, 4.27, 43.84], [-9.48, 4.27, 43.79], [-10.96, 4.27, 43.8], [-10.22, 4.27, 41.13], [-12.93, 4.28, 41.17], [-7.5, 4.28, 41.18], [-10.22, 1.73, 38.41], [-9.48, 4.26, 38.4], [-10.96, 4.29, 38.41], [-10.22, 4.28, 35.68], [-12.94, 4.26, 35.67], [-7.5, 4.29, 35.68], [-10.22, 1.73, 32.95], [-9.48, 4.26, 32.95], [-10.96, 4.29, 32.95], [-10.22, 4.29, 30.16], [-12.93, 4.28, 30.22], [-7.5, 4.26, 30.2], [-10.16, 1.78, 27.2], [-9.44, 4.34, 27.66], [-10.91, 4.31, 27.52]], "relaxed_positions_A": [[-8.08, 1.49, 6.56], [-6.98, 4.19, 6.72], [-5.82, 3.61, 7.41], [-7.96, 0.25, 7.29], [-4.67, 4.52, 7.54], [-5.81, 2.39, 8.25], [-7.4, 0.47, 8.77], [-6.71, 1.71, 9.34], [-7.67, 2.82, 9.83], [-5.82, 1.2, 10.51], [-4.99, 3.95, 10.96], [-8.18, 3.39, 11.17], [-5.87, 0.02, 11.51], [-7.3, 4.56, 11.71], [-8.14, 2.23, 12.2], [-5.31, 0.53, 12.86], [-9.03, 1.7, 13.34], [-5.31, 2.86, 13.83], [-8.14, 1.17, 14.49], [-7.3, 3.93, 14.98], [-5.86, 3.4, 15.17], [-8.17, 0.0, 15.51], [-4.99, 4.56, 15.7], [-5.84, 2.23, 16.19], [-7.62, 0.53, 16.85], [-6.72, 1.7, 17.34], [-7.62, 2.86, 17.82], [-5.84, 1.17, 18.48], [-4.99, 3.93, 18.97], [-8.17, 3.4, 19.16], [-5.86, 0.0, 19.5], [-7.3, 4.56, 19.7], [-8.14, 2.23, 20.19], [-5.29, 0.52, 20.84], [-9.07, 1.73, 21.32], [-5.52, 2.89, 21.65], [-8.33, 1.23, 22.57], [-7.51, 3.97, 22.73], [-6.15, 3.33, 23.01], [-8.31, 5.06, 23.5], [-5.24, 4.43, 23.67], [-6.17, 2.15, 23.97], [-7.67, 0.33, 24.84], [-7.09, 1.78, 25.24], [-8.24, 2.73, 25.34], [-3.47, 1.49, 6.56], [-2.37, 4.19, 6.72], [-1.2, 3.61, 7.41], [-3.34, 0.25, 7.29], [-0.05, 4.52, 7.54], [-1.2, 2.39, 8.25], [-2.79, 0.47, 8.77], [-2.09, 1.71, 9.34], [-3.05, 2.82, 9.83], [-1.21, 1.2, 10.51], [-0.38, 3.95, 10.96], [-3.56, 3.39, 11.17], [-1.25, 0.02, 11.51], [-2.69, 4.56, 11.71], [-3.53, 2.23, 12.2], [-0.7, 0.53, 12.86], [-4.42, 1.7, 13.34], [-0.7, 2.86, 13.83], [-3.53, 1.17, 14.49], [-2.69, 3.93, 14.98], [-1.25, 3.4, 15.17], [-3.56, 0.0, 15.51], [-0.38, 4.56, 15.7], [-1.22, 2.23, 16.19], [-3.01, 0.53, 16.85], [-2.11, 1.7, 17.34], [-3.01, 2.86, 17.82], [-1.22, 1.17, 18.48], [-0.38, 3.93, 18.97], [-3.56, 3.4, 19.16], [-1.25, 0.0, 19.5], [-2.69, 4.56, 19.7], [-3.53, 2.23, 20.19], [-0.66, 0.52, 20.85], [-4.52, 1.77, 21.3], [-0.93, 2.94, 21.47], [-3.71, 1.45, 22.59], [-2.92, 4.0, 22.73], [-1.5, 3.41, 22.8], [-3.78, 4.22, 24.05], [-0.6, 4.47, 23.45], [-1.59, 2.13, 23.7], [-3.18, 0.36, 24.76], [-3.04, 1.67, 23.95], [-3.63, 2.85, 24.78], [-12.7, 1.49, 6.56], [-11.59, 4.19, 6.72], [-10.43, 3.61, 7.41], [-12.57, 0.25, 7.29], [-9.28, 4.52, 7.54], [-10.43, 2.39, 8.25], [-12.02, 0.47, 8.77], [-11.32, 1.71, 9.34], [-12.28, 2.82, 9.83], [-10.43, 1.2, 10.51], [-9.6, 3.95, 10.96], [-12.79, 3.39, 11.17], [-10.48, 0.02, 11.51], [-11.91, 4.56, 11.71], [-12.76, 2.23, 12.2], [-9.93, 0.53, 12.86], [-13.64, 1.7, 13.34], [-9.93, 2.86, 13.83], [-12.76, 1.17, 14.49], [-11.91, 3.93, 14.98], [-10.48, 3.4, 15.17], [-12.78, 0.0, 15.51], [-9.61, 4.56, 15.7], [-10.45, 2.23, 16.19], [-12.23, 0.53, 16.85], [-11.34, 1.7, 17.34], [-12.23, 2.86, 17.82], [-10.45, 1.17, 18.48], [-9.61, 3.93, 18.97], [-12.78, 3.4, 19.16], [-10.48, 0.0, 19.5], [-11.91, 4.56, 19.7], [-12.76, 2.23, 20.19], [-9.95, 0.54, 20.84], [-13.73, 1.78, 21.28], [-10.01, 2.92, 21.7], [-12.97, 1.59, 22.63], [-12.0, 4.09, 22.79], [-10.58, 3.43, 23.02], [-13.0, 4.31, 23.94], [-9.75, 4.51, 23.69], [-10.88, 2.17, 23.94], [-12.59, 0.44, 24.79], [-12.37, 1.78, 24.07], [-13.01, 3.01, 24.79], [-10.22, 1.73, 43.82], [-6.02, 1.73, 43.78], [-7.5, 1.73, 43.79], [-6.76, 1.73, 41.12], [-9.47, 1.73, 41.16], [-4.04, 1.73, 41.16], [-6.76, 4.28, 38.39], [-6.02, 1.72, 38.39], [-7.5, 1.75, 38.4], [-6.76, 1.73, 35.66], [-9.48, 1.72, 35.66], [-4.04, 1.75, 35.67], [-6.76, 4.28, 32.93], [-6.02, 1.72, 32.93], [-7.5, 1.75, 32.94], [-6.78, 1.72, 30.31], [-9.44, 1.75, 30.13], [-4.08, 1.72, 30.12], [-6.73, 4.23, 27.42], [-6.16, 1.69, 26.52], [-7.13, 1.67, 27.65], [-3.3, 1.73, 43.82], [-12.94, 1.73, 43.78], [-0.58, 1.73, 43.79], [-13.68, 1.73, 41.12], [-2.56, 1.73, 41.16], [-10.96, 1.73, 41.16], [-13.68, 4.28, 38.39], [-12.94, 1.72, 38.39], [-0.58, 1.75, 38.4], [-13.68, 1.73, 35.66], [-2.56, 1.72, 35.66], [-10.96, 1.75, 35.67], [-13.68, 4.28, 32.93], [-12.94, 1.72, 32.93], [-0.58, 1.75, 32.94], [-13.66, 1.74, 30.2], [-2.59, 1.72, 30.18], [-10.92, 1.75, 30.15], [-13.6, 4.29, 27.5], [-12.9, 1.74, 27.62], [-0.53, 1.74, 27.48], [-6.76, 4.27, 43.82], [-2.56, 4.28, 43.78], [-4.04, 4.28, 43.79], [-3.3, 4.28, 41.12], [-6.02, 4.28, 41.16], [-0.58, 4.28, 41.16], [-3.3, 1.73, 38.39], [-2.56, 4.26, 38.39], [-4.04, 4.29, 38.4], [-3.3, 4.28, 35.66], [-6.02, 4.26, 35.66], [-0.58, 4.29, 35.67], [-3.3, 1.73, 32.93], [-2.56, 4.26, 32.93], [-4.04, 4.29, 32.94], [-3.31, 4.27, 30.21], [-6.01, 4.26, 30.16], [-0.58, 4.28, 30.18], [-3.19, 1.71, 27.46], [-2.57, 4.26, 27.58], [-4.06, 4.26, 27.56], [-13.68, 4.27, 43.82], [-9.48, 4.28, 43.78], [-10.96, 4.28, 43.79], [-10.22, 4.28, 41.12], [-12.93, 4.28, 41.16], [-7.5, 4.28, 41.16], [-10.22, 1.73, 38.39], [-9.48, 4.26, 38.39], [-10.96, 4.29, 38.4], [-10.22, 4.28, 35.66], [-12.94, 4.26, 35.66], [-7.5, 4.29, 35.67], [-10.22, 1.73, 32.93], [-9.48, 4.26, 32.93], [-10.96, 4.29, 32.94], [-10.22, 4.3, 30.18], [-12.94, 4.28, 30.21], [-7.49, 4.26, 30.18], [-10.15, 1.79, 27.32], [-9.42, 4.35, 27.66], [-10.89, 4.32, 27.49]], "largest_force_eV_per_A": 0.059}, "notes_on_the_results": {"warnings": ["The joined cell has rearranged, moving an atom of Be in BeF₂ by 1.7 Å, and another search could end elsewhere.", "Alone, the slab of BeF₂ has rearranged, moving an atom of Be by 1.6 Å, much as in the joined cell. Its bare levels are that slab's, and the work is measured against it.", "The comparison with measurements ranked the pairs of endings by their works of separation less the learned potential's costs of cutting their faces, and wasn't repeated with this ranking."], "why_null": "Values of bare_ionisation_energy_eV, bare_electron_affinity_eV, interface_dipole_eV and other_endings that aren't known to be sound are left out."}, "run_times": ["structure search with the learned potential PET-MAD and D3 (219 atoms): 671 s on 16 vCPUs (Intel Xeon).", "r²SCAN+rVV10 potentials and edges of a bulk crystal in our DFT code, 2 runs (3 to 9 atoms): 4 to 5 s each on 16 vCPUs (AMD EPYC, Intel Xeon).", "HSE06 band edges of a bulk crystal in our DFT code, 2 runs (3 to 9 atoms): 8 to 9 s each on 16 vCPUs (AMD EPYC).", "r²SCAN+rVV10 relaxation of a slab in our DFT code, 5 runs (84 to 219 atoms): 78 to 1,308 s each on 16 vCPUs (Intel Xeon).", "r²SCAN+rVV10 single point of a slab in our DFT code, 5 runs (84 to 219 atoms): 43 to 284 s each on 16 vCPUs (Intel Xeon).", "r²SCAN+rVV10 single points of two or three slabs that differ in their far faces, for the ranking, in our DFT code (45 to 54 atoms): 130 s on 16 vCPUs (Intel Xeon).", "HSE06 band edges of BeF₂, at listed points and over the zone, in our DFT code (9 atoms): 12 s on 16 vCPUs (AMD EPYC).", "HSE06 band edges of BaO₂, at listed points and over the zone, in our DFT code (3 atoms): 9 s on 16 vCPUs (AMD EPYC)."]}